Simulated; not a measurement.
{"series": "Adsorption of the methylaluminium chlorides on bare β-Si₃N₄(0001)", "what_changes": "the number of Cl", "about": "These values are gathered from the members' own records, and the series may have further members that aren't given here. A pair of members is compared in the methods that have both. The methods disagree on it if two put it in opposite orders, each by more than any stated margin, and it's otherwise too close to tell if one is within that margin. Signs are counted likewise. A percentage is null where the mean size is within the margin. Agreement between methods doesn't show that they're right.", "quantities": [{"quantity": "adsorption energy, in eV", "methods_and_checks": ["Plane-wave PAW DFT, with one adsorbate in a periodic slab's cell. A learned potential proposed the poses, r²SCAN+rVV10 relaxed the best, and the other functionals took its lowest structure, which they relaxed again on metals and left as it was elsewhere, so another form may be lower in them. Each value is for the lowest structure found in which the adsorbate stays whole, counted from the clean slab and the free adsorbate, and is negative for binding. A member that reacted in every start, or in effect in its lowest structure, is missing. Reactions weren't searched for and no barrier was calculated, so a member with no remark on a lower product may be only metastable too. Members can also differ in their cell, as each one's coverage shows, and unlike surfaces in their slab's thickness and in how fully they're ended."], "members": [{"member": "AlMe3", "note": "0.7 per nm²; Al bonded to the surface's N at 1.87 Å; counted from a metastable form of the clean slab; counted from the monomer, though its vapour can be largely dimers; the search also met a lower product of a reaction, at -8.10 eV in r²SCAN+rVV10; its class is unchecked against measurements", "r²SCAN+rVV10": -2.98, "rev-vdW-DF2": -2.61, "RPBE-D3": -2.38, "HSE06-D3": -3.17, "ωB97M-V": -2.86}, {"member": "AlMe2Cl", "note": "0.7 per nm²; Al bonded to the surface's N at 1.79 Å; counted from a metastable form of the clean slab; counted from the monomer, though its vapour can be largely dimers; the search also met a lower product of a reaction, at -7.14 eV in r²SCAN+rVV10; its class is unchecked against measurements", "r²SCAN+rVV10": -4.18, "rev-vdW-DF2": -3.77, "RPBE-D3": -3.54, "HSE06-D3": -4.43, "ωB97M-V": -4.22}, {"member": "AlCl3", "note": "0.7 per nm²; Al bonded to the surface's N at 1.79 Å; counted from a metastable form of the clean slab; counted from the monomer, though its vapour can be largely dimers; the search also met a lower product of a reaction, at -5.77 eV in r²SCAN+rVV10; its class is unchecked against measurements", "r²SCAN+rVV10": -4.21, "rev-vdW-DF2": -3.83, "RPBE-D3": -3.63, "HSE06-D3": -4.51, "ωB97M-V": -4.28}], "agreement": {"margin": 0.05, "all methods": {"on_each_member's_sign": {"agree": 3, "disagree": 0}, "on_each_pair's_order": {"agree": 2, "disagree": 0, "too_close_to_tell": 1}}, "rev-vdW-DF2 against r²SCAN+rVV10": {"on_each_member's_sign": {"agree": 3, "disagree": 0}, "on_each_pair's_order": {"agree": 2, "disagree": 0, "too_close_to_tell": 1}, "mean_difference": 0.387, "mean_absolute_difference_as_percent_of_the_mean_size": 10.2, "mean_absolute_difference_in_changes_between_members_as_percent_of_their_mean_size": 3.3}, "RPBE-D3 against r²SCAN+rVV10": {"on_each_member's_sign": {"agree": 3, "disagree": 0}, "on_each_pair's_order": {"agree": 2, "disagree": 0, "too_close_to_tell": 1}, "mean_difference": 0.607, "mean_absolute_difference_as_percent_of_the_mean_size": 16.0, "mean_absolute_difference_in_changes_between_members_as_percent_of_their_mean_size": 4.9}, "HSE06-D3 against r²SCAN+rVV10": {"on_each_member's_sign": {"agree": 3, "disagree": 0}, "on_each_pair's_order": {"agree": 2, "disagree": 0, "too_close_to_tell": 1}, "mean_difference": -0.247, "mean_absolute_difference_as_percent_of_the_mean_size": 6.5, "mean_absolute_difference_in_changes_between_members_as_percent_of_their_mean_size": 8.9}, "ωB97M-V against r²SCAN+rVV10": {"on_each_member's_sign": {"agree": 3, "disagree": 0}, "on_each_pair's_order": {"agree": 2, "disagree": 0, "too_close_to_tell": 1}, "mean_difference": 0.00333, "mean_absolute_difference_as_percent_of_the_mean_size": 2.0, "mean_absolute_difference_in_changes_between_members_as_percent_of_their_mean_size": 15.4}}}]}